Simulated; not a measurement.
{"material": "P-6m2 MoP(10-10) on Fm-3m LaAs(100)", "family": "metals on semiconductors and insulators", "design": {"substrate": "LaAs", "film": "MoP", "fit": 1}, "method": "Our DFT code. r²SCAN+rVV10 with PAW at 480 eV and a dipole correction, on two stoichiometric slabs that meet at one interface, in vacuum. A metal's slab is about 12 Å thick, and another's about 18 to 22 Å, or less in the densest crystals. The learned potential PET-MAD, with D3, thins the strained film, relaxes each slab's far face, and searches the placings of a few stored endings. It moves a magnetic metal, and some other magnets, only as a whole, and those thin as a usual metal does. For up to three pairs of endings, DFT then relaxes up to 6 Å on each side of the interface, with the rest of the film rigid, and the same atoms of each slab alone. The values are those of the pair with the highest work of separation less the cost of its two cuts, which is the potential's less what the bare slabs gain in DFT. Band edges are the unstrained bulk crystals' in HSE06, plus spin–orbit shifts from r²SCAN in VASP where an element is as heavy as Cu (in a magnet, only with Se, Br, Te or I). They are lined up by the atoms' potentials in each slab's middle, and followed to the interface along any field there. Where a metal's carriers enter r²SCAN's own bands, they are read just behind the relaxed atoms. The crystals were relaxed once beforehand in VASP's r²SCAN+rVV10, and PET-MAD ranked their faces.", "check_against_measurements": {"summary": "The barriers were compared with published measurements on 249 pairs, whatever face was measured and with a pair's two barriers related by its measured gap, and were 0.45 eV off for electrons and 0.53 for holes (root mean square), with the largest misses on wide gaps. Their differences between two substrates under one metal beat predicting none, though for electrons only narrowly without the gaps of over 5 eV, but those between two metals on one substrate didn't: they were 0.44 eV off against 0.38, though 70% of those measured at 0.2 eV or more had the right sign. The works were compared with those of 62 pairs, mostly from liquid drops on ceramics or glass and then raised by 28% (the median by which the solid metals' calculated surface energies exceed their liquids' measured surface tensions), and were 0.76 J/m² too high on average, most of all on nitrides, SiC and diamond, and their differences were worse than predicting none (1.04 against 0.54 J/m²). The dipole is unchecked. Where two metals' barriers were calculated to differ by 0.65 eV or more, the measured difference was typically a third of that, so a ranking of metals is the calculation's, and may not hold in real contacts. The 25 electron barriers that were calculated at 0.6 eV or less, with 1.5 eV or more for holes, were 0.5 eV too low on average. About a fifth of the library was added after this comparison: most of its magnets, ordered alloys and semimetals, every crystal of over 24 atoms, and those with Pr, Nd or a noble gas. Eleven electron barriers with those metals, seven of them Cr's, were then 0.77 eV off, or 0.43 without Cr on BN, which was 2.2 eV too low. Three more were stopped unfinished.", "properties": {"electron barrier": {"bar": "missed, with an error in a change of substrate of 0.63 eV, against a bar of 0.40 and 1.31 for predicting no change", "least_change_taken_as_resolved": "0.65 eV"}, "hole barrier": {"bar": "missed, with an error in a change of substrate of 0.80 eV, against a bar of 0.40 and 1.71 for predicting no change", "least_change_taken_as_resolved": "0.8 eV"}}, "failed": {"a barrier's change between two metals on one substrate": "an error of 0.44 eV, against a bar of 0.40 and 0.38 for predicting no change", "work of separation": "an error in a change of 1.04 J/m², against a bar of 0.45 and 0.54 for predicting no change"}}, "known_limit": "Against measurements of liquid metals on crystals with a gap, this method's works of separation did worse than predicting no change. They are those of ideal, clean faces, and can be many times the measured ones, above all on diamond, SiC and nitrides. Our DFT code often warns that a k-mesh, which is shifted off Γ, lacks the crystal's symmetry. For 107 bulk crystals with that warning, the HSE06 gaps were within 0.1 eV of VASP's. Its effect on the slabs is untested.", "no_result": "LaAs has no gap in HSE06 with spin–orbit coupling.", "run_times": ["structure search with the learned potential PET-MAD and D3 (36 atoms): 91 s on 16 vCPUs (AMD EPYC).", "r²SCAN+rVV10 potentials and edges of a bulk crystal in our DFT code (2 atoms): 5 s on 16 vCPUs (AMD EPYC).", "HSE06 band edges of a bulk crystal in our DFT code (2 atoms): 5 s on 16 vCPUs (AMD EPYC)."]}